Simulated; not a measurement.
{"material": "P6₃/mmc Ti(0001) on P-6m2 GaSe(0001)", "family": "metals on semiconductors and insulators", "design": {"substrate": "GaSe", "film": "Ti", "fit": 1}, "method": "One abrupt interface between two stoichiometric slabs in vacuum, at 0 K, with the film strained to the substrate. Indices are on the axes of each space group's standard setting. Each crystal was relaxed beforehand in r²SCAN+rVV10 in VASP. The learned potential PET-MAD ranked its faces and endings, and with D3 chose the arrangement, and but for magnetic metals and some other magnets set the film's thinning and inner displacements and each slab's far face, which DFT holds as they are. r²SCAN+rVV10 in our DFT code (PAW, 480 eV, dipole correction) relaxed up to 6 Å on each side of the interface, and the same atoms of each slab alone, for up to three pairs of endings. The values are those of the pair with the highest work of separation less the cost of its two cuts, which is the potential's less what the bare slabs gain in DFT. Band edges are those of the unstrained bulk crystals in HSE06, plus any spin–orbit shift from r²SCAN in VASP, lined up by the atoms' potentials in each slab's middle, and followed to the interface along any field there.", "check_against_measurements": {"summary": "The barriers were compared with published measurements on 249 pairs, whatever face was measured and with a pair's two barriers related by its measured gap, and were 0.45 eV off for electrons and 0.53 for holes (root mean square), with the largest misses on wide gaps. Their differences between two substrates under one metal beat predicting none, though for electrons only narrowly without the gaps of over 5 eV, but those between two metals on one substrate didn't: they were 0.44 eV off against 0.38, though 70% of those measured at 0.2 eV or more had the right sign. The works were compared with those of 62 pairs, mostly from liquid drops on ceramics or glass and then raised by 28% (the median by which the solid metals' calculated surface energies exceed their liquids' measured surface tensions), and were 0.76 J/m² too high on average, most of all on nitrides, SiC and diamond, and their differences were worse than predicting none (1.04 against 0.54 J/m²). The dipole is unchecked. Where two metals' barriers were calculated to differ by 0.65 eV or more, the measured difference was typically a third of that, so a ranking of metals is the calculation's, and may not hold in real contacts. The 25 electron barriers that were calculated at 0.6 eV or less, with 1.5 eV or more for holes, were 0.5 eV too low on average. About a fifth of the library was added after this comparison: most of its magnets, ordered alloys and semimetals, every crystal of over 24 atoms, and those with Pr, Nd or a noble gas. Eleven electron barriers with those metals, seven of them Cr's, were then 0.77 eV off, or 0.43 without Cr on BN, which was 2.2 eV too low. Three more were stopped unfinished.", "properties": {"electron barrier": {"bar": "missed, with an error in a change of substrate of 0.63 eV, against a bar of 0.40 and 1.31 for predicting no change", "least_change_taken_as_resolved": "0.65 eV"}, "hole barrier": {"bar": "missed, with an error in a change of substrate of 0.80 eV, against a bar of 0.40 and 1.71 for predicting no change", "least_change_taken_as_resolved": "0.8 eV"}}, "failed": {"a barrier's change between two metals on one substrate": "an error of 0.44 eV, against a bar of 0.40 and 0.38 for predicting no change", "work of separation": "an error in a change of 1.04 J/m², against a bar of 0.45 and 0.54 for predicting no change"}}, "known_limit": "Against measurements of liquid metals on crystals with a gap, this method's works of separation did worse than predicting no change. They are those of ideal, clean faces, and can be many times the measured ones, above all on diamond, SiC and nitrides.", "warnings": ["Nothing tests how far the two crystals would react in time, or whether this interface could be grown. Other faces, endings or oxygen contents can give very different values."], "caution": "Some of these results are doubtful; see the notes after them.", "substrate": {"formula": "GaSe", "space_group": "P-6m2", "lattice_lengths_A": [3.76, 3.76, 16.028], "face": "(0001)", "cells_in_the_ending": 1, "outer_planes_before_relaxing": "Se, Ga at 1.2 Å", "on_the_relaxed_bare_face": "each element's outermost atom lies at a depth of 0.0 Å for Se and 1.2 Å for Ga", "hse06_gap_eV": 1.78, "r2scan_rvv10_gap_without_spin_orbit_coupling_eV": 1.39, "spin_orbit_coupling_included": true, "bare_ionisation_energy_eV": 5.43, "bare_electron_affinity_eV": 3.65}, "film": {"formula": "Ti", "space_group": "P6_3/mmc", "lattice_lengths_A": [2.93, 2.93, 4.638], "face": "(0001)", "cells_in_the_ending": 1, "outer_planes_before_relaxing": "Ti, Ti at 2.3 Å", "note": "The lattice lengths are the unstrained crystal's, and the bare levels the strained film's.", "bare_work_function_eV": 4.83}, "fit": "7 cells of Ti(0001) on 4 of GaSe(0001), with [41-50] along [11-20], in 49.0 Å² and 99 atoms; the film is strained by −3.0% and −3.0% in the plane and +1.9% along its normal", "values": {"electron_barrier_eV": 1.71, "hole_barrier_eV": 0.07, "work_of_separation_J_per_m2": 2.04, "shortest_distance_across_A": 2.37, "interface_dipole_eV": -0.53}, "standard_errors": {"electron_barrier_eV": 0.2, "hole_barrier_eV": 0.2, "interface_dipole_eV": 0.2}, "definitions": {"electron_barrier_eV": "The substrate's conduction edge less the Fermi level.", "hole_barrier_eV": "The Fermi level less the substrate's valence edge.", "work_of_separation_J_per_m2": "The energy to part the interface into two relaxed slabs, with the film still strained.", "shortest_distance_across_A": "The shortest distance between an atom of the substrate and one of the film.", "interface_dipole_eV": "How far joining raises the film's levels against the substrate's, from where a common vacuum level puts them.", "standard_errors": "Rough allowances for tied endings, a field in a slab, charge in r²SCAN's bands or a semimetal's gap on the k-mesh. They aren't statistical, and leave out the method's own error."}, "search": ["the learned potential PET-MAD, with D3's dispersion, relaxed 32 placings of 2 pairs of endings, and has a work of separation of 2.21 J/m² for this one", "GaSe ends, before relaxing and in one cell of its face, in Se, Ga at 1.2 Å", "Ti ends, before relaxing and in one cell of its face, in Ti, Ti at 2.3 Å"], "other_endings": ["in the same DFT with GaSe ending in another arrangement of the same planes, which ranks 0.00 J/m² behind: electron barrier 1.72 eV, hole barrier 0.06 eV, dipole −0.52 eV and work of separation 2.04 J/m², with a bare ionisation energy of 5.41 eV for GaSe and Ti–Se nearest across (its joined cell's furthest atom, of Ga, moved 4.56 Å; less sure, for charge in r²SCAN's own bands, a rearranged joined cell and the start of a reaction or of mixing)", "another pair of endings ties with the first, in this ranking or in the potential's alone, so its values could have come first"], "bonding": "shortest distance across 2.37 Å (Ti–Se, the film's atom first); contacts within 1.17 times their covalent radii and 0.7 Å of both atoms' shortest: Ti–Se 30.6 per nm² at 2.37–3.01 Å", "structure": {"cell_A": [[7.52, 0.0, 0.0], [-3.76, 6.512, 0.0], [0.0, 0.0, 56.0]], "symbols": "Se Ga Ga Se Se Ga Ga Se Se Ga Ga Se Se Ga Ga Se Se Ga Ga Se Se Ga Ga Se Se Ga Ga Se Se Ga Ga Se Se Ga Ga Se Se Ga Ga Se Se Ga Ga Se Se Ga Ga Se Se Ga Ga Se Se Ga Ga Se Se Ga Ga Se Se Ga Ga Se Ti Ti Ti Ti Ti Ti Ti Ti Ti Ti Ti Ti Ti Ti Ti Ti Ti Ti Ti Ti Ti Ti Ti Ti Ti Ti Ti Ti Ti Ti Ti Ti Ti Ti Ti", "substrate_atoms": 64, "positions_from_the_learned_potential_A": [[1.88, 1.09, 7.51], [7.52, 0.0, 8.67], [-3.76, 6.51, 11.11], [1.88, 1.09, 12.27], [0.0, 0.0, 15.54], [0.0, 2.17, 16.69], [0.0, 2.17, 19.13], [0.0, 0.0, 20.28], [1.88, 1.09, 23.55], [0.0, 0.0, 24.71], [0.0, 0.0, 27.14], [1.88, 1.09, 28.3], [0.0, 0.0, 31.57], [-0.01, 2.19, 32.76], [-0.12, 1.26, 35.03], [0.05, 2.19, 37.32], [-0.0, 4.34, 7.51], [5.64, 3.26, 8.67], [-1.88, 3.26, 11.11], [0.0, 4.34, 12.27], [-1.88, 3.26, 15.54], [-1.88, 5.43, 16.69], [-1.88, 5.43, 19.13], [-1.88, 3.26, 20.28], [0.0, 4.34, 23.55], [-1.88, 3.26, 24.71], [-1.88, 3.26, 27.14], [0.0, 4.34, 28.3], [-1.88, 3.26, 31.57], [-1.88, 5.4, 32.75], [3.96, 1.41, 35.03], [-1.85, 5.62, 37.37], [5.64, 1.09, 7.51], [3.76, 0.0, 8.67], [0.0, 6.51, 11.11], [5.64, 1.09, 12.27], [3.76, -0.0, 15.54], [3.76, 2.17, 16.69], [3.76, 2.17, 19.13], [3.76, -0.0, 20.28], [5.64, 1.09, 23.55], [3.76, -0.0, 24.71], [3.76, -0.0, 27.14], [5.64, 1.09, 28.3], [3.76, -0.0, 31.57], [3.77, 2.21, 32.74], [-1.78, 6.38, 35.0], [3.99, 2.43, 37.3], [3.76, 4.34, 7.51], [1.88, 3.26, 8.67], [1.88, 3.26, 11.11], [3.76, 4.34, 12.27], [1.88, 3.26, 15.54], [1.88, 5.43, 16.69], [1.88, 5.43, 19.13], [1.88, 3.26, 20.28], [3.76, 4.34, 23.55], [1.88, 3.26, 24.71], [1.88, 3.26, 27.14], [3.76, 4.34, 28.3], [1.88, 3.26, 31.57], [1.88, 5.39, 32.72], [1.83, 6.07, 35.07], [1.63, 5.14, 37.34], [-1.12, 2.07, 48.49], [0.49, 1.76, 46.28], [-1.13, 2.07, 43.88], [0.42, 1.82, 41.43], [5.97, 2.05, 39.21], [3.71, 1.14, 48.49], [5.32, 0.83, 46.28], [3.7, 1.14, 43.88], [5.27, 0.9, 41.65], [3.54, 0.73, 39.05], [2.1, 5.79, 48.49], [3.71, 5.48, 46.28], [2.09, 5.79, 43.88], [3.76, 5.49, 41.63], [2.15, 5.91, 39.57], [1.02, 0.21, 48.49], [-1.13, 6.41, 46.28], [1.02, 0.21, 43.88], [-1.11, 6.33, 41.45], [0.88, 0.47, 39.17], [-0.59, 4.86, 48.49], [1.02, 4.55, 46.28], [-0.59, 4.86, 43.88], [1.03, 4.49, 41.49], [-0.42, 4.44, 39.06], [1.56, 3.0, 48.49], [3.17, 2.69, 46.28], [1.56, 3.0, 43.88], [3.19, 2.65, 41.35], [1.87, 2.96, 38.86], [4.25, 3.93, 48.49], [-1.66, 3.62, 46.28], [4.24, 3.93, 43.88], [-1.68, 3.65, 41.55], [4.34, 4.17, 39.15]], "relaxed_positions_A": [[1.88, 1.09, 7.51], [7.52, 0.0, 8.67], [-3.76, 6.51, 11.11], [1.88, 1.09, 12.27], [0.0, 0.0, 15.54], [0.0, 2.17, 16.69], [0.0, 2.17, 19.13], [0.0, 0.0, 20.28], [1.88, 1.09, 23.55], [0.0, 0.0, 24.71], [0.0, 0.0, 27.14], [1.88, 1.09, 28.3], [0.0, 0.0, 31.57], [-0.01, 2.21, 32.75], [-0.08, 1.33, 35.02], [0.03, 2.19, 37.34], [-0.0, 4.34, 7.51], [5.64, 3.26, 8.67], [-1.88, 3.26, 11.11], [0.0, 4.34, 12.27], [-1.88, 3.26, 15.54], [-1.88, 5.43, 16.69], [-1.88, 5.43, 19.13], [-1.88, 3.26, 20.28], [0.0, 4.34, 23.55], [-1.88, 3.26, 24.71], [-1.88, 3.26, 27.14], [0.0, 4.34, 28.3], [-1.88, 3.26, 31.57], [-1.88, 5.39, 32.72], [3.89, 1.42, 35.04], [-1.82, 5.57, 37.35], [5.64, 1.09, 7.51], [3.76, 0.0, 8.67], [0.0, 6.51, 11.11], [5.64, 1.09, 12.27], [3.76, 0.0, 15.54], [3.76, 2.17, 16.69], [3.76, 2.17, 19.13], [3.76, 0.0, 20.28], [5.64, 1.09, 23.55], [3.76, 0.0, 24.71], [3.76, 0.0, 27.14], [5.64, 1.09, 28.3], [3.76, 0.0, 31.57], [3.77, 2.21, 32.74], [-1.82, 6.29, 34.98], [3.98, 2.46, 37.3], [3.76, 4.34, 7.51], [1.88, 3.26, 8.67], [1.88, 3.26, 11.11], [3.76, 4.34, 12.27], [1.88, 3.26, 15.54], [1.88, 5.43, 16.69], [1.88, 5.43, 19.13], [1.88, 3.26, 20.28], [3.76, 4.34, 23.55], [1.88, 3.26, 24.71], [1.88, 3.26, 27.14], [3.76, 4.34, 28.3], [1.88, 3.26, 31.57], [1.88, 5.39, 32.73], [1.85, 6.11, 35.06], [1.7, 5.13, 37.35], [-1.14, 2.05, 48.54], [0.47, 1.74, 46.33], [-1.14, 2.05, 43.94], [0.43, 1.78, 41.4], [6.05, 2.05, 39.29], [3.69, 1.12, 48.54], [5.3, 0.81, 46.33], [3.69, 1.12, 43.94], [5.26, 0.87, 41.7], [3.53, 0.79, 39.06], [2.08, 5.77, 48.54], [3.69, 5.46, 46.33], [2.08, 5.77, 43.94], [3.74, 5.48, 41.65], [2.06, 5.88, 39.57], [1.01, 0.19, 48.54], [-1.14, 6.39, 46.33], [1.0, 0.19, 43.94], [-1.11, 6.31, 41.42], [0.87, 0.4, 39.14], [-0.6, 4.84, 48.54], [1.01, 4.53, 46.33], [-0.61, 4.84, 43.94], [1.0, 4.43, 41.56], [-0.45, 4.53, 39.17], [1.55, 2.98, 48.54], [3.16, 2.67, 46.33], [1.54, 2.98, 43.94], [3.19, 2.64, 41.37], [1.79, 2.92, 38.99], [4.23, 3.91, 48.54], [-1.68, 3.6, 46.33], [4.23, 3.91, 43.94], [-1.72, 3.62, 41.63], [4.3, 4.13, 39.2]], "largest_force_eV_per_A": 0.015}, "notes_on_the_results": {"warnings": ["The Fermi level has reached r²SCAN's own valence band, whose carriers hold it back, so the barriers are less sure. The edges are read just behind the relaxed atoms.", "The joined cell has rearranged, moving an atom of Ga in GaSe by 4.6 Å, and another search could end elsewhere.", "The crystals have begun to react or mix, and the values include that. These atoms have lost at least half of their shortest bonds to their own crystal, and are bonded to the other: 4 Se of GaSe (from Ga to Ti)."]}, "run_times": ["structure search with the learned potential PET-MAD and D3 (99 atoms): 272 s on 16 vCPUs (AMD EPYC).", "r²SCAN+rVV10 potentials and edges of a bulk crystal in our DFT code (8 atoms): 5 s on 16 vCPUs (AMD EPYC).", "HSE06 band edges of a bulk crystal in our DFT code (8 atoms): 9 s on 16 vCPUs (AMD EPYC).", "r²SCAN+rVV10 relaxation of a slab in our DFT code, 5 runs (35 to 99 atoms): 75 to 1,667 s each on 16 vCPUs (AMD EPYC, Intel Xeon).", "r²SCAN+rVV10 single point of a slab in our DFT code, 2 runs (99 atoms): 283 to 712 s each on 60 vCPUs (Intel Xeon).", "r²SCAN+rVV10 single point of a slab in our DFT code, 3 runs (35 to 64 atoms): 87 to 112 s each on 16 vCPUs (Intel Xeon)."]}